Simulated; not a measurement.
{"reaction": "WCl5 + H → WCl4 + HCl", "what": "Abstraction in the gas: H takes Cl from W.", "about": "One reaction of two uncharged molecules in the gas. The first is a precursor for atomic layer or chemical vapour deposition, a fragment of one or the product of its earlier exchanges, and the other a co-reactant, etchant, by-product or radical that it may meet. Such reactions run where doses overlap, and are only analogues of those on a surface. The reaction was listed by rule, so the same pair may react faster in another way, and its molecules may never have been made. Each is taken as a monomer, though some, such as BH3 and many of Al's, dimerise. Formulas show which atoms are joined, and no multiple bonds.", "method": {"program": "PySCF 2.15.1, in Gaussian basis sets with density fitting. Elements beyond Kr have scalar-relativistic core potentials, and lighter ones no relativity.", "search": "The learned potential OrbMol-v2 searched each molecule's shapes, conformers and spins. It sought the path from random guesses with the bonds half made, and by drawing the free molecules together, and followed each saddle down on both sides. Isomers of one complex are taken to interconvert freely.", "structures": "The lowest few forms of each molecule and the lowest path's saddles were relaxed in ωB97X-D3(BJ), in def2-TZVP with def2-SVP on C and H. So were that path's intermediates, and the reactants' complex and the deepest one where the potential binds them by over 34 kJ/mol, in one whole spin. That functional also gave the harmonic vibrations (by finite differences), the dipoles, the Mayer bond orders and the Hirshfeld charges, whose free atoms are spherical, spin-restricted Hartree–Fock ones.", "energies": "Single points on those structures in def2-TZVPD, with no counterpoise correction. ωB97M-V is the main method, and each molecule has the spin that is lowest in it. Open shells are unrestricted, and so is a singlet saddle, pair's complex or molecule with a partly filled d shell, where ωB97X-D3(BJ) finds that lower. Those states were tested for stability only in that functional, from which the others start. The d⁰ molecules of Cr, Ru and Os were tested too, unless a doubt says otherwise, but are taken as open shells only where all four functionals prefer that by 8 kJ/mol or more, since exact exchange favours it. Other singlet molecules are restricted and untested. r²SCAN has no exact exchange, and usually puts barriers too low. Spin–orbit coupling is left out, but for the levels of free O, OH and halogen atoms, which are from separate first-order PBE0 runs in our DFT code.", "CCSD(T)": "On restricted Hartree–Fock orbitals with a frozen core, in def2-TZVPP, plus MP2's change on going to def2-QZVPP. It isn't extrapolated to a complete basis. Transition metals' outer s and p shells, and the d shells of Ga to Br and In to I, are correlated in these valence bases with no counterpoise correction, which overbinds their saddles and complexes (by up to 26 kJ/mol, or 39%, in a few tests in MP2).", "thermal_terms": "Ideal gases at 1 bar, of rigid rotors with unscaled harmonic vibrations, each in one conformer. The entropy of modes under about 100 cm⁻¹ is damped by Grimme's formula. All the methods share these terms.", "rates": "Transition-state theory from the free reactants over each saddle, with Eckart's tunnelling. That is in series with their meeting, as hard spheres 5 Å across, and with the products' parting, by detailed balance with such a meeting (or for a single product, with its falling apart at kT/h). They're forward rates, in the limit of high pressure, with any complex in a steady state. An error of 10 kJ/mol changes one eightfold at 300 °C. The shared entropies' error can be tenfold too, and isn't in the spread."}, "known_errors": ["Against measurements on small molecules, ωB97M-V missed three of our five marks. Its reaction enthalpies are off by 7 kJ/mol on average (8%) in 27 cases with no transition metal, which passed, and by 20 (24%) in 14 with one, which missed. Its 16 rates of abstraction are off threefold on average, which passed. Its 12 other rates are off twentyfold, and their changes between like cases by 106%, which missed. The worst are its only two of transition metals: Ti(NMe2)4 with NH3 is ten million times too slow, for no known reason, and Fe(CO)4 with H2, which changes spin, 20,000 times too fast. Its 20 activation energies are off by 7 kJ/mol (42%), which missed. In that order CCSD(T), which lacks that Ti case, is off by 6%, 16%, elevenfold, eightfold and 21%. Four more cases have no calculated rate. Nearly all the rates are of silanes and germanes, and none is of Mo, W, Ru, Rh or Ir, nor of an exchange between centres, a silylation, an addition to an oxo or a transfer of O.", "In 47 random cases with a rate, most of them small, a separate search from other random starts gave one over ten times higher in 1 (2%), by 300,000 times, and over ten times lower in 2.", "DFT refines only the potential's lowest saddle for a stage, unless that fails. "], "molecules": {"WCl5": {"spin": "doublet", "reacting_bonds": ["W–Cl 2.30 Å, order 1.10"], "charges_e": ["W +0.51"], "dipole_D": 0.77, "symmetry_number": 6}, "H": {"spin": "doublet", "dipole_D": 0.0, "symmetry_number": 1}, "WCl4": {"spin": "triplet", "other_spins_over_it_kJ_mol": {"singlet, as one determinant that mixes spins (⟨S²⟩ is 1.00 in ωB97M-V), so the pure spin's gap can be twice this": {"ωB97M-V": 31.2, "PW6B95-D3(BJ)": 30.3, "PBE0-D3(BJ)": 33.1, "r²SCAN-D4": 39.4}}, "charges_e": ["W +0.48"], "dipole_D": 0.0, "symmetry_number": 12}, "HCl": {"spin": "singlet", "reacting_bonds": ["H–Cl 1.28 Å, order 0.99"], "dipole_D": 1.26, "symmetry_number": 1}}, "reaction_enthalpy_at_298_K_kJ_mol": {"ωB97M-V": -185.1, "PW6B95-D3(BJ)": -168.0, "PBE0-D3(BJ)": -165.3, "r²SCAN-D4": -155.3, "CCSD(T)": -172.0, "range": "29.8 kJ/mol, 18% of their mean size", "signs": "agree"}, "of_which_zero_point_kJ_mol": 13.1, "reaction_entropy_at_298_K_J_mol_K": 45.8, "ωB97M-V_reaction_free_energy_at_1_bar_kJ_mol": {"100 °C": -201.9, "200 °C": -205.6, "300 °C": -209.0, "400 °C": -212.0}, "paths": [{"whole_spin": "triplet", "tries": 248, "path": "The lowest that one search found. A lower one may exist.", "another_search": "Those tries were in two searches, and the other's path is 2.5 powers of ten slower at 300 °C in ωB97M-V.", "stages": [{"no_barrier": "On the potential the free reactants can fall together into the products' complex with no barrier. ωB97X-D3(BJ) single points at 17 places on that approach, from +4 to -207 kJ/mol over those molecules in their lowest spins, show none over 4 kJ/mol, though one between two of them wouldn't show, and that functional and basis tend to bind more than ωB97M-V does."}]}], "rates": {"caution": "Some of these results are doubtful; see the notes after them.", "no_saddle": "The methods enter only by the reaction's free energy, so their agreement says nothing of the rate's error.", "°C": [100, 200, 300, 400], "log10_rate_constant_cm3_per_molecule_and_s": {"hard spheres": [-8.7, -8.6, -8.6, -8.5]}, "ωB97M-V_log10_chance_per_collision": [0.0, 0.0, 0.0, 0.0], "ωB97M-V_limited_at_300_°C_by": "the reactants' meeting, so this is only a ceiling, and the need to line up can make the real rate far lower", "notes_on_the_results": {"caution": ["The other search's path has a saddle, whose enthalpy in ωB97M-V is +7 kJ/mol over the free reactants, and gives a log10 rate constant of -11.0 at 300 °C. The path here may go through as narrow a pass, whose entropy its ceiling leaves out, so the real rate may be as low as that."]}}, "doubts": ["An open 5d shell has strong spin–orbit coupling, which is left out, and can move these energies by tens of kJ/mol.", "Some of these results are doubtful; see the notes after them."], "notes_on_the_results": {"doubts": ["The other search's path has a saddle, whose enthalpy in ωB97M-V is +7 kJ/mol over the free reactants, and gives a log10 rate constant of -11.0 at 300 °C. The path here may go through as narrow a pass, whose entropy its ceiling leaves out, so the real rate may be as low as that."]}, "run_times": ["search over shapes, conformers and spins, with the learned potential OrbMol-v2, 3 runs (2 to 6 atoms): 10 to 28 s each on 4 vCPUs (AMD EPYC).", "ωB97X-D3(BJ) relaxations and vibrations, and single points in four functionals, in PySCF, 2 runs (5 to 6 atoms): 1,690 to 1,793 s each on 16 vCPUs (AMD EPYC).", "ωB97X-D3(BJ) relaxations and vibrations, and single points in four functionals, in PySCF, 2 runs (1 to 2 atoms): 3 to 8 s each on 4 vCPUs (AMD EPYC).", "search for a reaction's path, with the learned potential OrbMol-v2, 2 runs (7 atoms): 166 to 301 s each on 16 vCPUs (AMD EPYC).", "ωB97X-D3(BJ) saddle search and vibrations, and single points in four functionals, in PySCF (7 atoms): 2,077 s on 8 vCPUs (AMD EPYC).", "CCSD(T) in a triple-zeta basis, and MP2 in that and a quadruple-zeta one, in PySCF, 3 runs (5 to 7 atoms): 1,696 to 5,465 s each on 16 vCPUs (AMD EPYC).", "ωB97X-D3(BJ) single points along a path, in PySCF (7 atoms): 1,186 s on 8 vCPUs (Intel Xeon).", "CCSD(T) in a triple-zeta basis, and MP2 in that and a quadruple-zeta one, in PySCF, 2 runs (1 to 2 atoms): 2 to 4 s each on 4 vCPUs (AMD EPYC)."]}